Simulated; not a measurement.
{"material": "Fd-3m ZnAl₂O₄(100) on Pm-3m BaSnO₃(100)", "family": "junctions of semiconductors and insulators", "design": {"substrate": "BaSnO3", "film": "ZnAl2O4", "fit": 1}, "method": "One abrupt interface between two stoichiometric slabs in vacuum, at 0 K, with the film strained to the substrate. Indices are on the axes of each space group's standard setting. Each crystal was relaxed beforehand in r²SCAN+rVV10 in VASP. The learned potential PET-MAD ranked its faces and endings, and with D3 chose the arrangement, and but for magnetic metals and some other magnets set the film's thinning and inner displacements and each slab's far face, which DFT holds as they are. r²SCAN+rVV10 in our DFT code (PAW, 480 eV, dipole correction) relaxed up to 6 Å on each side of the interface, and the same atoms of each slab alone, for up to three pairs of endings. The values are those of the pair with the highest work of separation less the cost of its two cuts, which is the potential's less what the bare slabs gain in DFT. Band edges are those of the unstrained bulk crystals in HSE06, plus any spin–orbit shift from r²SCAN in VASP, lined up by the atoms' potentials in each slab's middle, and followed to the interface along any field there.", "check_against_measurements": {"summary": "The valence offsets were compared with published measurements on 103 pairs, whatever face was measured, and the conduction offsets on 40, many of them derived from measured gaps. They were 0.91 and 0.93 eV off (root mean square). Half of the valence offsets were within 0.38 eV, but 19 missed by over 1 eV, and the worst by 3.9 eV. Sorted afterwards, those with a face that is said to be made neutral by a partly filled plane, or with a warning of a field, did no better than predicting no change, and those with a gap of over 6 eV were about 1.2 eV off. The work and the dipole are unchecked. About a fifth of the library was added after this comparison: most of its magnets, ordered alloys and semimetals, every crystal of over 24 atoms, and those with Pr, Nd or a noble gas.", "properties": {"valence offset": {"bar": "missed, with a mean error in a change of 0.92 eV, against a bar of 0.35 and 1.76 for predicting no change", "least_change_taken_as_resolved": "0.95 eV"}, "conduction offset": {"bar": "missed, with a mean error in a change of 0.70 eV, against a bar of 0.35 and 1.42 for predicting no change", "least_change_taken_as_resolved": "0.95 eV"}}}, "known_limit": "Our DFT code often warns that a k-mesh, which is shifted off Γ, lacks the crystal's symmetry. For 107 bulk crystals with that warning, the HSE06 gaps were within 0.1 eV of VASP's. Its effect on the slabs is untested.", "warnings": ["Nothing tests how far the two crystals would react in time, or whether this interface could be grown. Other faces, endings or oxygen contents can give very different values."], "caution": "Some of these results are doubtful; see the notes after them.", "substrate": {"formula": "BaSnO3", "space_group": "Pm-3m", "lattice_lengths_A": [4.123, 4.123, 4.123], "face": "(100)", "cells_in_the_ending": 1, "outer_planes_before_relaxing": "SnO₂, BaO at 2.1 Å", "on_the_relaxed_bare_face": "each element's outermost atom lies at a depth of 0.0 Å for O, 0.0 Å for Sn and 2.0 Å for Ba", "hse06_gap_eV": 2.58, "r2scan_rvv10_gap_without_spin_orbit_coupling_eV": 1.63, "spin_orbit_coupling_included": true, "bare_ionisation_energy_eV": 6.91, "bare_electron_affinity_eV": 4.33}, "film": {"formula": "ZnAl2O4", "space_group": "Fd-3m", "lattice_lengths_A": [8.061, 8.061, 8.061], "face": "(100)", "cells_in_the_ending": 1, "outer_planes_before_relaxing": "AlO₂, Zn at 1.1 Å, Al₂O₄ at 2.1 Å (the cut goes through a plane of Al₂O₄, and leaves it partly filled, with AlO₂)", "on_the_relaxed_bare_face": "each element's outermost atom lies at a depth of 0.0 Å for O, 0.5 Å for Al and 1.4 Å for Zn", "note": "The lattice lengths are the unstrained crystal's, and the bare levels the strained film's.", "hse06_gap_eV": 6.04, "r2scan_rvv10_gap_without_spin_orbit_coupling_eV": 4.76, "spin_orbit_coupling_included": true, "bare_ionisation_energy_eV": 9.35, "bare_electron_affinity_eV": 3.31}, "fit": "1 cell of ZnAl₂O₄(100) on 2 of BaSnO₃(100), with [01-1] along [011], in 34.0 Å² and 113 atoms; the film is strained by +2.3% and +2.3% in the plane and −2.2% along its normal", "values": {"valence_offset_eV": -2.14, "conduction_offset_eV": 1.32, "work_of_separation_J_per_m2": 2.25, "shortest_distance_across_A": 1.77, "interface_dipole_eV": 0.3, "alignment": "straddling (type I), with the lower conduction edge in BaSnO₃ and the higher valence edge in BaSnO₃"}, "standard_errors": {"valence_offset_eV": 0.68, "conduction_offset_eV": 0.68, "interface_dipole_eV": 0.56, "shortest_distance_across_A": 0.07}, "definitions": {"valence_offset_eV": "The film's valence edge less the substrate's.", "conduction_offset_eV": "The film's conduction edge less the substrate's.", "work_of_separation_J_per_m2": "The energy to part the interface into two relaxed slabs, with the film still strained.", "shortest_distance_across_A": "The shortest distance between an atom of the substrate and one of the film.", "interface_dipole_eV": "How far joining raises the film's levels against the substrate's, from where a common vacuum level puts them.", "standard_errors": "Rough allowances for tied endings, a field in a slab, charge in r²SCAN's bands or a semimetal's gap on the k-mesh. They aren't statistical, and leave out the method's own error."}, "search": ["the learned potential PET-MAD, with D3's dispersion, relaxed 32 placings of 4 pairs of endings, and has a work of separation of 2.23 J/m² for this one", "BaSnO₃ ends, before relaxing and in one cell of its face, in SnO₂, BaO at 2.1 Å", "ZnAl₂O₄ ends, before relaxing and in one cell of its face, in AlO₂, Zn at 1.1 Å, Al₂O₄ at 2.1 Å (the cut goes through a plane of Al₂O₄, and leaves it partly filled, with AlO₂)"], "other_endings": ["in the same DFT with ZnAl₂O₄ ending in another arrangement of the same planes, which ranks 0.04 J/m² behind: valence offset −0.78 eV, conduction offset +2.67 eV, dipole +1.42 eV and work of separation 2.25 J/m², with a bare ionisation energy of 9.12 eV for ZnAl₂O₄ and Al–O nearest across (its joined cell's furthest atom, of O, moved 1.57 Å; less sure, for states deep in a bare slab's gap, a rearranged joined cell and a rearranged bare slab)", "in the same DFT with BaSnO₃ ending in BaO, SnO₂ at 2.1 Å and ZnAl₂O₄ ending in another arrangement of the same planes, which ranks 0.67 J/m² behind: valence offset −2.57 eV, conduction offset +0.89 eV, dipole +1.62 eV and work of separation 1.63 J/m², with a bare ionisation energy of 4.93 eV for BaSnO₃, a bare ionisation energy of 9.12 eV for ZnAl₂O₄ and Al–O nearest across (its joined cell's furthest atom, of Al, moved 0.53 Å; less sure, for states deep in a bare slab's gap and a rearranged bare slab)", "another pair of endings ties with the first, in this ranking or in the potential's alone, so its values could have come first"], "bonding": "shortest distance across 1.77 Å (Al–O, the film's atom first); contacts within 1.17 times their covalent radii and 0.7 Å of both atoms' shortest: Al–O 2.9 per nm² at 1.77 Å, O–Sn 5.9 per nm² at 2.07–2.14 Å", "structure": {"cell_A": [[4.123, 4.123, 0.0], [-4.123, 4.123, 0.0], [0.0, 0.0, 51.84]], "symbols": "Ba O Sn O O Ba O Sn O O Ba O Sn O O Ba O Sn O O Ba O Sn O O Ba O Sn O O Ba O Sn O O Ba O Sn O O Ba O Sn O O Ba O Sn O O O Al O Zn O O Al Al O O Zn O O Al Al O O Zn O O Al Al O O Zn O O Al Al O O Zn O O Al Al O O Zn O O Al Al O O Zn O O Al Al O O Zn O O Al Al O O Zn O Al O", "substrate_atoms": 50, "positions_from_the_learned_potential_A": [[-4.12, 4.12, 6.7], [2.06, 2.06, 6.57], [-2.06, 6.18, 8.61], [0.0, 2.06, 8.63], [-2.06, 4.12, 8.64], [-0.0, 8.24, 10.71], [2.06, 2.06, 10.68], [2.06, 2.06, 12.75], [0.0, 2.06, 12.75], [-2.06, 4.12, 12.75], [0.0, 0.0, 14.81], [2.06, 2.06, 14.81], [2.06, 2.06, 16.87], [0.0, 2.06, 16.87], [-2.06, 4.12, 16.87], [0.0, 0.0, 18.93], [2.06, 2.06, 18.93], [-2.06, 6.19, 21.0], [0.0, 2.07, 21.03], [-2.07, 4.12, 20.97], [0.0, 8.24, 23.08], [-1.98, 6.18, 23.06], [1.98, 2.07, 25.11], [0.0, 2.04, 25.08], [-2.03, 4.13, 25.01], [0.0, 4.12, 6.7], [2.06, 6.18, 6.57], [2.06, 6.18, 8.61], [0.0, 6.18, 8.63], [2.06, 4.12, 8.64], [-0.0, 4.12, 10.71], [2.06, 6.19, 10.68], [-2.06, 2.06, 12.75], [0.0, 6.18, 12.75], [2.06, 4.12, 12.75], [0.0, 4.12, 14.81], [-2.06, 2.06, 14.81], [-2.06, 2.06, 16.87], [0.0, 6.18, 16.87], [2.06, 4.12, 16.87], [0.0, 4.12, 18.93], [-2.06, 2.06, 18.93], [2.06, 6.19, 20.99], [0.0, 6.18, 20.95], [2.07, 4.12, 20.98], [-0.0, 4.13, 23.08], [1.98, 6.2, 23.04], [-1.98, 2.05, 25.06], [-0.01, 6.23, 25.31], [2.04, 4.12, 24.98], [-1.87, 4.89, 45.27], [1.96, 2.31, 44.71], [1.72, 3.98, 44.83], [-1.31, 3.79, 43.89], [3.95, 4.22, 42.99], [2.28, 2.37, 42.94], [2.08, 4.46, 43.11], [0.01, 6.56, 42.7], [0.13, 4.64, 42.8], [-2.18, 2.3, 42.93], [1.0, 1.22, 41.93], [0.23, 6.37, 40.92], [1.99, 4.57, 41.09], [-1.97, 2.34, 40.94], [0.08, 4.41, 40.94], [-0.06, 2.48, 40.87], [-1.86, 4.27, 40.86], [3.11, 3.44, 39.96], [-0.04, 4.27, 39.06], [-1.86, 2.49, 39.06], [-1.98, 4.41, 38.98], [0.08, 2.35, 38.98], [0.2, 0.43, 38.89], [2.02, 2.21, 38.89], [1.11, 5.44, 37.99], [0.22, 2.23, 37.09], [-2.12, 4.54, 37.09], [2.14, 2.35, 37.01], [0.08, 0.29, 37.01], [-0.06, 6.6, 36.92], [2.28, 4.29, 36.92], [-0.95, 3.38, 36.02], [-0.04, 0.15, 35.12], [2.26, 2.49, 35.12], [2.14, 4.41, 35.04], [0.08, 6.47, 35.04], [0.2, 4.55, 34.95], [-2.11, 2.21, 34.95], [1.11, 1.32, 34.05], [0.22, 6.35, 33.15], [2.0, 4.54, 33.15], [-1.98, 2.35, 33.07], [0.08, 4.41, 33.07], [-0.06, 2.47, 32.98], [-1.84, 4.29, 32.98], [3.12, 3.33, 32.1], [-0.05, 4.28, 31.16], [-1.85, 2.47, 31.16], [-1.97, 4.42, 31.11], [0.09, 2.35, 31.12], [0.21, 0.41, 31.13], [2.0, 2.19, 30.97], [1.14, 5.39, 30.06], [0.16, 2.15, 29.18], [-2.2, 4.47, 29.23], [2.09, 2.36, 28.99], [-0.01, 0.22, 29.34], [-0.01, 6.63, 28.95], [2.33, 4.19, 29.14], [-1.31, 3.03, 28.32], [-1.74, 6.21, 27.22], [0.03, 6.31, 27.08], [1.79, 6.25, 27.1]], "relaxed_positions_A": [[-4.12, 4.12, 6.7], [2.06, 2.06, 6.57], [-2.06, 6.18, 8.61], [0.0, 2.06, 8.63], [-2.06, 4.12, 8.64], [-0.0, 8.24, 10.71], [2.06, 2.06, 10.68], [2.06, 2.06, 12.75], [0.0, 2.06, 12.75], [-2.06, 4.12, 12.75], [0.0, 0.0, 14.81], [2.06, 2.06, 14.81], [2.06, 2.06, 16.87], [0.0, 2.06, 16.87], [-2.06, 4.12, 16.87], [0.0, 0.0, 18.93], [2.06, 2.06, 18.93], [-2.06, 6.18, 20.99], [-0.0, 2.07, 21.04], [-2.07, 4.12, 20.98], [0.0, 8.23, 23.07], [-2.0, 6.17, 23.06], [1.98, 2.06, 25.11], [0.0, 2.04, 25.12], [-2.02, 4.13, 25.03], [0.0, 4.12, 6.7], [2.06, 6.18, 6.57], [2.06, 6.18, 8.61], [0.0, 6.18, 8.63], [2.06, 4.12, 8.64], [-0.0, 4.12, 10.71], [2.06, 6.19, 10.68], [-2.06, 2.06, 12.75], [0.0, 6.18, 12.75], [2.06, 4.12, 12.75], [0.0, 4.12, 14.81], [-2.06, 2.06, 14.81], [-2.06, 2.06, 16.87], [0.0, 6.18, 16.87], [2.06, 4.12, 16.87], [0.0, 4.12, 18.93], [-2.06, 2.06, 18.93], [2.06, 6.18, 20.98], [0.0, 6.18, 20.98], [2.07, 4.12, 20.99], [-0.0, 4.13, 23.07], [1.99, 6.2, 23.04], [-1.98, 2.05, 25.06], [-0.01, 6.24, 25.3], [2.03, 4.12, 24.97], [-1.86, 4.9, 45.25], [1.96, 2.32, 44.69], [1.72, 3.99, 44.81], [-1.3, 3.8, 43.87], [3.96, 4.23, 42.97], [2.29, 2.38, 42.92], [2.09, 4.47, 43.09], [0.02, 6.57, 42.68], [0.13, 4.65, 42.78], [-2.17, 2.31, 42.91], [1.0, 1.23, 41.91], [0.23, 6.38, 40.9], [1.99, 4.58, 41.07], [-1.96, 2.35, 40.92], [0.09, 4.42, 40.92], [-0.05, 2.49, 40.85], [-1.86, 4.28, 40.84], [3.12, 3.45, 39.94], [-0.04, 4.28, 39.04], [-1.85, 2.5, 39.04], [-1.98, 4.42, 38.96], [0.08, 2.36, 38.96], [0.21, 0.44, 38.87], [2.02, 2.22, 38.87], [1.11, 5.45, 37.97], [0.22, 2.24, 37.07], [-2.11, 4.55, 37.08], [2.15, 2.36, 36.99], [0.08, 0.3, 36.99], [-0.05, 6.61, 36.9], [2.28, 4.3, 36.9], [-0.95, 3.39, 36.0], [-0.04, 0.16, 35.1], [2.27, 2.5, 35.1], [2.15, 4.42, 35.02], [0.08, 6.48, 35.02], [0.21, 4.56, 34.93], [-2.1, 2.22, 34.93], [1.11, 1.33, 34.03], [0.22, 6.36, 33.13], [2.01, 4.55, 33.13], [-1.98, 2.36, 33.05], [0.08, 4.42, 33.05], [-0.05, 2.48, 32.96], [-1.84, 4.3, 32.96], [3.13, 3.35, 32.07], [-0.05, 4.29, 31.15], [-1.85, 2.48, 31.15], [-1.97, 4.42, 31.08], [0.09, 2.37, 31.09], [0.21, 0.43, 31.1], [2.0, 2.19, 30.96], [1.14, 5.4, 30.02], [0.16, 2.17, 29.16], [-2.19, 4.48, 29.21], [2.09, 2.36, 28.97], [-0.01, 0.24, 29.31], [-0.01, 6.64, 28.94], [2.33, 4.2, 29.13], [-1.28, 3.07, 28.25], [-1.73, 6.2, 27.21], [0.03, 6.31, 27.06], [1.78, 6.22, 27.1]], "largest_force_eV_per_A": 0.074}, "notes_on_the_results": {"warnings": ["ZnAl₂O₄'s bare levels, and so the dipole, are those of its partly filled plane, and may be far from a real surface's. So may the line-up, where the crystals hardly bond."]}, "run_times": ["structure search with the learned potential PET-MAD and D3 (113 atoms): 503 s on 16 vCPUs (AMD EPYC).", "r²SCAN+rVV10 potentials and edges of a bulk crystal in our DFT code, 2 runs (5 to 14 atoms): 7 to 8 s each on 16 vCPUs (AMD EPYC).", "HSE06 band edges of a bulk crystal in our DFT code, 2 runs (5 to 14 atoms): 6 to 9 s each on 16 vCPUs (AMD EPYC).", "r²SCAN+rVV10 relaxation of a slab in our DFT code, 7 runs (50 to 113 atoms): 41 to 646 s each on 16 vCPUs (AMD EPYC, Intel Xeon).", "r²SCAN+rVV10 single point of a slab in our DFT code, 7 runs (50 to 113 atoms): 13 to 114 s each on 16 vCPUs (AMD EPYC, Intel Xeon)."]}